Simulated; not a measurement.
{"material": "Pnna SnWO₄(010) on P2/c NiWO₄(120)", "family": "junctions of semiconductors and insulators", "design": {"substrate": "NiWO4", "film": "SnWO4", "fit": 1}, "method": "One abrupt interface between two stoichiometric slabs in vacuum, at 0 K, with the film strained to the substrate. The bulk runs that line the slabs up are on that build too, but HSE06's edges are from an earlier one, and keep the places that they have there against the middle of r²SCAN+rVV10's gap. Indices are on the axes of each space group's standard setting. Each crystal was relaxed beforehand in r²SCAN+rVV10 in VASP. The learned potential PET-MAD ranked its faces and endings, and with D3 chose the arrangement, and but for magnetic metals and some other magnets set the film's thinning and inner displacements and each slab's far face, which DFT at first holds as they are. On earlier builds of our DFT code (PAW, 480 eV, dipole correction), r²SCAN+rVV10 first relaxed up to 6 Å on each side of the interface, and the same atoms of each slab alone, for up to three pairs of endings. The reported pair is the one that then had the highest work of separation less the cost of its two cuts, which is the potential's less what the bare slabs gain in DFT. Our DFT code's own optimiser moved every atom of the film, in the joined cell and alone, and the substrate's outer layers in the joined cell. The bare substrate stayed as it was. Band edges are those of the unstrained bulk crystals in HSE06, plus any spin–orbit shift, lined up by the atoms' potentials in each slab's middle, and followed to the interface along any field there. The spin–orbit shifts of SnWO₄ are from r²SCAN in VASP.", "check_against_measurements": {"summary": "The valence offsets were compared with published measurements on 103 pairs, whatever face was measured, and the conduction offsets on 40, many of them derived from measured gaps. They were 0.91 and 0.93 eV off (root mean square). Half of the valence offsets were within 0.38 eV, but 19 missed by over 1 eV, and the worst by 3.9 eV. Sorted afterwards, those with a face that is said to be made neutral by a partly filled plane, or with a warning of a field, did no better than predicting no change, and those with a gap of over 6 eV were about 1.2 eV off. The work and the dipole are unchecked. About a fifth of the library was added after this comparison: most of its magnets, ordered alloys and semimetals, every crystal of over 24 atoms, and those with Pr, Nd or a noble gas.", "properties": {"valence offset": {"bar": "missed, with a mean error in a change of 0.92 eV, against a bar of 0.35 and 1.76 for predicting no change", "least_change_taken_as_resolved": "0.95 eV"}, "conduction offset": {"bar": "missed, with a mean error in a change of 0.70 eV, against a bar of 0.35 and 1.42 for predicting no change", "least_change_taken_as_resolved": "0.95 eV"}}}, "warnings": ["HSE06 can miss a magnet's gap by over 1 eV. It makes those of iron(III)'s and chromium(III)'s oxides too wide, and those of manganese(II)'s compounds too narrow.", "Nothing tests how far the two crystals would react in time, or whether this interface could be grown. Other faces, endings or oxygen contents can give very different values."], "caution": "Some of these results are doubtful; see the notes after them.", "substrate": {"formula": "NiWO4", "space_group": "P2/c", "lattice_lengths_A": [4.557, 5.634, 4.89], "face": "(120)", "cells_in_the_ending": 1, "outer_planes_before_relaxing": "Ni, O₂ at 0.4 Å, WO at 1.4 Å, O₃ at 1.7 Å (the cut goes through a plane of O₄, and leaves it partly filled, with O₂)", "on_the_relaxed_bare_face": "each element's outermost atom lies at a depth of 0.0 Å for O, 0.6 Å for Ni and 1.3 Å for W", "hse06_gap_eV": 3.84, "r2scan_rvv10_gap_without_spin_orbit_coupling_eV": 2.18, "spin_orbit_coupling_included": false, "bare_ionisation_energy_eV": 8.11, "bare_electron_affinity_eV": 4.27}, "film": {"formula": "SnWO4", "space_group": "Pnna", "lattice_lengths_A": [5.564, 11.667, 4.98], "face": "(010)", "cells_in_the_ending": 1, "outer_planes_before_relaxing": "Sn, O₂ at 1.2 Å, O₂ at 2.4 Å, W₂ at 2.9 Å (the cut goes through a plane of Sn₂, and leaves it partly filled, with Sn)", "on_the_relaxed_bare_face": "each element's outermost atom lies at a depth of 0.0 Å for Sn, 0.9 Å for O and 2.5 Å for W", "note": "The lattice lengths are the unstrained crystal's, and the bare levels the strained film's.", "hse06_gap_eV": 1.74, "r2scan_rvv10_gap_without_spin_orbit_coupling_eV": 1.25, "spin_orbit_coupling_included": true, "bare_ionisation_energy_eV": 5.34, "bare_electron_affinity_eV": 3.6}, "fit": "2 cells of SnWO₄(010) on 1 of NiWO₄(120), with [001] along [001], in 52.4 Å² and 192 atoms; the film is strained by −1.8% and −3.7% in the plane, and started at +2.0% along its normal", "values": {"valence_offset_eV": 1.97, "conduction_offset_eV": -0.13, "work_of_separation_J_per_m2": 0.74, "shortest_distance_across_A": 1.91, "interface_dipole_eV": -0.8, "alignment": "between types I and II, as the two conduction edges are nearly level"}, "standard_errors": {}, "definitions": {"valence_offset_eV": "The film's valence edge less the substrate's.", "conduction_offset_eV": "The film's conduction edge less the substrate's.", "work_of_separation_J_per_m2": "The energy to part the interface into two relaxed slabs, with the film still strained.", "shortest_distance_across_A": "The shortest distance between an atom of the substrate and one of the film.", "interface_dipole_eV": "How far joining raises the film's levels against the substrate's, from where a common vacuum level puts them."}, "search": ["the learned potential PET-MAD, with D3's dispersion, relaxed 32 placings, and has a work of separation of 0.71 J/m² for this one", "NiWO₄ ends, before relaxing and in one cell of its face, in Ni, O₂ at 0.4 Å, WO at 1.4 Å, O₃ at 1.7 Å (the cut goes through a plane of O₄, and leaves it partly filled, with O₂)", "SnWO₄ ends, before relaxing and in one cell of its face, in Sn, O₂ at 1.2 Å, O₂ at 2.4 Å, W₂ at 2.9 Å (the cut goes through a plane of Sn₂, and leaves it partly filled, with Sn)", "the potential has no spin, and was given Mg in place of Ni"], "other_endings": [], "bonding": "shortest distance across 1.91 Å (O–Ni, the film's atom first); contacts within 1.17 times their covalent radii and 0.7 Å of both atoms' shortest: O–Ni 3.8 per nm² at 1.91–1.92 Å, Sn–O 3.8 per nm² at 2.28–2.32 Å", "magnetism": ["bulk NiWO₄ is antiferromagnetic, with 1.6 µB on Ni, which came lowest from 7 collinear starts in VASP's r²SCAN before it was relaxed, by 11 meV for each magnetic atom; longer and non-collinear orders weren't tried, and the real crystal's may differ", "in our DFT code, by Hirshfeld's partition and not in VASP's spheres, its magnetic atoms nearest the interface have 1.7 µB on Ni, against 1.7 µB on Ni at the bare face; inside the slab they have 1.6 to 1.7 µB on Ni", "NiWO₄'s cells are counted as magnetic ones, and its slab's moments needn't cancel", "NiWO₄'s edges leave out spin–orbit coupling", "with spins started as in the bulk, the joined cell has 0.0 µB, and its parts 0.0"], "moments_of_the_structures_atoms_bohr_magnetons": [-1.71, -0.04, -0.06, -0.03, -0.04, 0.04, 0.02, -0.04, 0.0, 1.71, 0.03, -0.1, 0.02, -0.07, -1.67, -0.0, 0.02, -0.05, -0.07, 0.03, -0.01, -1.67, -0.06, 0.02, -0.03, 0.05, 1.67, -0.01, -0.02, 0.06, 0.06, -0.02, -0.0, 1.66, 0.06, -0.02, 0.02, -0.06, -1.64, -0.0, 0.02, -0.06, -0.06, 0.02, -0.0, -1.64, -0.06, 0.02, -0.02, 0.06, 1.64, 0.0, -0.02, 0.06, 0.06, -0.02, 0.0, 1.64, 0.06, -0.02, 0.02, -0.06, -1.65, -0.0, 0.02, -0.06, -0.06, 0.02, 0.0, -1.65, -0.06, 0.02, -0.02, 0.06, 1.65, 0.01, -0.04, 0.07, 0.06, -0.02, -0.0, 1.65, 0.07, -0.02, 0.02, -0.03, -1.66, -0.01, 0.03, -0.02, -0.04, 0.03, 0.02, 0.01, 0.03, 1.67, 0.0, 0.0, 0.0, 0.0, 0.0, 0.0, 0.0, 0.0, 0.0, 0.0, 0.0, 0.0, 0.0, 0.0, 0.0, 0.0, 0.0, 0.0, 0.0, 0.0, 0.0, 0.0, 0.0, 0.0, 0.0, 0.0, 0.0, 0.0, 0.0, 0.0, -0.0, 0.0, 0.0, 0.0, 0.0, 0.0, 0.0, 0.0, 0.0, -0.0, 0.0, 0.0, 0.0, 0.0, 0.0, -0.0, 0.07, 0.0, 0.0, 0.0, -0.0, 0.0, 0.0, 0.0, 0.0, 0.0, 0.0, 0.0, 0.0, 0.0, 0.0, 0.0, 0.0, 0.0, 0.0, 0.0, 0.0, 0.0, 0.0, 0.0, 0.0, 0.0, 0.0, 0.0, 0.0, 0.0, 0.0, 0.0, 0.0, 0.0, 0.0, 0.0, 0.0, 0.0, 0.0, 0.01, 0.0, 0.0, 0.0, 0.0, 0.0, 0.0, 0.0, 0.08, 0.0, 0.0], "structure": {"cell_A": [[4.89, 0.0, 0.0], [-0.04, 10.714, 0.0], [0.0, 0.0, 57.6]], "symbols": "Ni O O W O O O O W Ni O O O O Ni W O O O O W Ni O O O O Ni W O O O O W Ni O O O O Ni W O O O O W Ni O O O O Ni W O O O O W Ni O O O O Ni W O O O O W Ni O O O O Ni W O O O O W Ni O O O O Ni W O O O O W O O Ni Sn O O O O W W O O O O Sn Sn O O O O W W O O O O Sn Sn O O O O W W O O O O Sn Sn O O O O W W O O O O Sn Sn O O O O W W O O O O Sn Sn O O O O W W O O O O Sn Sn O O O O W W O O O O Sn Sn O O O O W W O O O O Sn", "substrate_atoms": 96, "positions_from_the_learned_potential_A": [[0.63, 6.97, 7.6], [4.35, 8.46, 7.15], [0.71, 5.12, 7.03], [1.45, 4.07, 8.28], [3.06, 4.76, 8.45], [1.53, 2.33, 7.99], [2.76, 10.48, 8.3], [2.13, 7.77, 8.59], [3.61, 9.0, 8.68], [1.27, 0.72, 9.24], [4.43, 1.65, 9.72], [4.68, 7.12, 9.5], [0.29, 9.59, 9.56], [0.57, 4.39, 9.82], [3.75, 5.43, 10.19], [1.25, 7.89, 10.53], [2.78, 8.95, 10.66], [2.01, 6.32, 10.93], [2.96, 3.68, 10.96], [2.14, 1.02, 11.08], [3.71, 2.07, 11.26], [1.26, 4.47, 11.78], [4.43, 5.59, 12.15], [4.61, 0.38, 12.15], [0.37, 2.72, 12.18], [0.45, 8.31, 12.07], [3.64, 9.37, 12.53], [1.25, 1.06, 13.04], [2.82, 2.13, 13.24], [1.98, 10.17, 13.38], [2.91, 7.6, 13.38], [2.11, 4.93, 13.53], [3.68, 6.0, 13.72], [1.22, 8.42, 14.13], [4.42, 9.46, 14.53], [4.56, 4.28, 14.57], [0.35, 6.65, 14.59], [0.49, 1.48, 14.62], [3.69, 2.51, 15.03], [1.23, 4.93, 15.44], [2.8, 6.01, 15.63], [2.0, 3.34, 15.77], [2.93, 0.76, 15.78], [2.09, 8.8, 15.92], [3.66, 9.88, 16.11], [1.24, 1.58, 16.53], [4.44, 2.62, 16.93], [4.54, 8.16, 16.96], [0.33, 10.53, 16.99], [0.47, 5.35, 17.02], [3.67, 6.39, 17.42], [1.21, 8.81, 17.84], [2.78, 9.88, 18.03], [1.98, 7.21, 18.17], [2.91, 4.64, 18.18], [2.11, 1.96, 18.32], [3.68, 3.04, 18.51], [1.22, 5.46, 18.92], [4.42, 6.5, 19.33], [4.56, 1.32, 19.36], [0.35, 3.69, 19.39], [0.45, 9.23, 19.42], [3.65, 10.26, 19.82], [1.23, 1.97, 20.23], [2.8, 3.05, 20.42], [2.0, 0.37, 20.57], [2.89, 8.51, 20.57], [2.09, 5.84, 20.72], [3.63, 6.9, 20.87], [1.21, 9.31, 21.39], [4.4, 10.44, 21.83], [4.54, 5.23, 21.78], [0.27, 7.58, 21.8], [0.51, 2.39, 21.83], [3.67, 3.47, 22.17], [1.18, 5.9, 22.69], [2.71, 6.98, 22.81], [2.01, 4.33, 23.09], [2.94, 1.68, 23.11], [2.09, 9.77, 23.26], [3.69, 0.08, 23.38], [1.23, 2.52, 23.81], [4.46, 3.64, 24.16], [4.52, 9.13, 24.23], [0.3, 0.78, 24.38], [0.44, 6.35, 24.23], [3.6, 7.37, 24.5], [1.15, 9.78, 25.2], [2.66, 0.17, 25.52], [2.11, 8.29, 25.58], [3.06, 5.83, 25.68], [2.08, 3.07, 25.65], [3.54, 4.12, 25.61], [4.57, 3.77, 26.98], [0.26, 9.85, 26.73], [3.35, 10.29, 27.37], [3.95, 9.83, 50.57], [2.26, 10.59, 49.65], [3.39, 8.01, 49.69], [0.65, 6.92, 48.51], [-0.02, 9.69, 48.58], [4.07, 7.78, 48.0], [1.55, 10.49, 47.95], [3.05, 6.4, 47.42], [2.47, 9.07, 47.4], [0.87, 0.22, 46.25], [4.74, 8.3, 46.3], [4.09, 10.17, 45.05], [1.45, 7.5, 45.06], [4.77, 6.64, 43.86], [0.78, 9.33, 43.85], [2.91, 10.62, 42.74], [2.63, 7.94, 42.74], [1.56, 9.59, 42.11], [3.97, 6.91, 42.11], [0.41, 0.07, 41.54], [0.3, 8.09, 41.55], [3.23, 6.59, 40.44], [2.31, 9.26, 40.43], [3.89, 9.99, 39.11], [1.65, 7.31, 39.1], [2.34, 0.11, 37.92], [3.23, 8.16, 37.91], [0.5, 6.88, 36.79], [0.16, 9.56, 36.79], [4.03, 7.9, 36.17], [1.52, 10.57, 36.16], [2.82, 6.7, 35.6], [2.71, 9.36, 35.61], [0.82, 0.19, 34.48], [4.76, 8.22, 34.49], [4.09, 10.17, 33.16], [1.45, 7.5, 33.16], [4.73, 6.67, 32.0], [0.83, 9.35, 31.95], [3.09, 10.4, 30.76], [2.5, 7.76, 30.81], [1.58, 9.52, 30.21], [3.97, 6.85, 30.23], [0.66, 0.21, 29.71], [0.11, 8.23, 29.68], [3.34, 6.48, 28.56], [2.26, 9.06, 28.48], [1.59, 7.1, 27.55], [3.97, 4.47, 50.57], [2.28, 5.23, 49.65], [3.41, 2.65, 49.69], [0.67, 1.56, 48.51], [0.0, 4.33, 48.58], [4.09, 2.42, 48.0], [1.57, 5.14, 47.95], [3.07, 1.04, 47.42], [2.49, 3.71, 47.4], [0.85, 5.58, 46.25], [4.76, 2.94, 46.3], [4.11, 4.82, 45.05], [1.47, 2.14, 45.06], [4.79, 1.28, 43.86], [0.8, 3.97, 43.85], [2.93, 5.26, 42.74], [2.65, 2.58, 42.74], [1.58, 4.23, 42.11], [3.99, 1.55, 42.11], [0.39, 5.42, 41.54], [0.32, 2.73, 41.55], [3.25, 1.23, 40.44], [2.33, 3.91, 40.43], [3.91, 4.64, 39.11], [1.67, 1.95, 39.1], [2.32, 5.47, 37.92], [3.25, 2.8, 37.91], [0.52, 1.53, 36.79], [0.18, 4.2, 36.79], [4.05, 2.54, 36.17], [1.54, 5.22, 36.16], [2.84, 1.34, 35.6], [2.73, 4.01, 35.61], [0.8, 5.55, 34.48], [4.78, 2.86, 34.49], [4.11, 4.82, 33.16], [1.47, 2.14, 33.16], [4.75, 1.29, 31.99], [0.83, 3.98, 31.97], [3.12, 5.06, 30.79], [2.5, 2.4, 30.81], [1.61, 4.21, 30.23], [3.95, 1.49, 30.25], [0.65, 5.63, 29.74], [0.1, 2.86, 29.71], [3.4, 1.1, 28.54], [2.13, 3.77, 28.53], [1.14, 2.2, 27.57]], "relaxed_positions_A": [[0.63, 6.97, 7.6], [4.35, 8.46, 7.15], [0.71, 5.12, 7.03], [1.45, 4.07, 8.28], [3.06, 4.76, 8.45], [1.53, 2.33, 7.99], [2.76, 10.48, 8.3], [2.13, 7.77, 8.59], [3.61, 9.0, 8.68], [1.27, 0.72, 9.24], [4.43, 1.65, 9.72], [4.68, 7.12, 9.5], [0.29, 9.59, 9.56], [0.57, 4.39, 9.82], [3.75, 5.43, 10.19], [1.25, 7.89, 10.53], [2.78, 8.95, 10.66], [2.01, 6.32, 10.93], [2.96, 3.68, 10.96], [2.14, 1.02, 11.08], [3.71, 2.07, 11.26], [1.26, 4.47, 11.78], [4.43, 5.59, 12.15], [4.61, 0.38, 12.15], [0.37, 2.72, 12.18], [0.45, 8.31, 12.07], [3.64, 9.37, 12.53], [1.25, 1.06, 13.04], [2.82, 2.13, 13.24], [1.98, 10.17, 13.38], [2.91, 7.6, 13.38], [2.11, 4.93, 13.53], [3.68, 6.0, 13.72], [1.22, 8.42, 14.13], [4.42, 9.46, 14.53], [4.56, 4.28, 14.57], [0.35, 6.65, 14.59], [0.49, 1.48, 14.62], [3.69, 2.51, 15.03], [1.23, 4.93, 15.44], [2.8, 6.01, 15.63], [2.0, 3.34, 15.77], [2.93, 0.76, 15.78], [2.09, 8.8, 15.92], [3.66, 9.88, 16.11], [1.24, 1.58, 16.53], [4.44, 2.62, 16.93], [4.54, 8.16, 16.96], [0.33, 10.53, 16.99], [0.47, 5.35, 17.02], [3.67, 6.39, 17.42], [1.21, 8.81, 17.84], [2.78, 9.88, 18.03], [1.98, 7.21, 18.17], [2.91, 4.64, 18.18], [2.11, 1.96, 18.32], [3.68, 3.04, 18.51], [1.22, 5.46, 18.92], [4.42, 6.5, 19.33], [4.56, 1.32, 19.36], [0.35, 3.69, 19.39], [0.45, 9.23, 19.42], [3.65, 10.26, 19.82], [1.23, 1.97, 20.23], [2.8, 3.05, 20.42], [2.0, 0.37, 20.57], [2.89, 8.51, 20.57], [2.09, 5.84, 20.72], [3.65, 6.91, 20.9], [1.2, 9.33, 21.33], [4.39, 10.4, 21.75], [4.55, 5.19, 21.74], [0.32, 7.56, 21.77], [0.47, 2.38, 21.81], [3.67, 3.42, 22.21], [1.2, 5.85, 22.66], [2.76, 6.93, 22.82], [2.01, 4.26, 23.04], [2.91, 1.65, 23.02], [2.05, 9.71, 23.14], [3.66, 0.04, 23.33], [1.21, 2.47, 23.71], [4.47, 3.56, 24.08], [4.5, 9.03, 24.09], [0.3, 0.71, 24.28], [0.42, 6.31, 24.17], [3.63, 7.28, 24.55], [1.14, 9.67, 25.07], [2.69, 0.05, 25.36], [2.09, 8.17, 25.43], [3.03, 5.7, 25.57], [2.05, 2.91, 25.52], [3.5, 3.99, 25.53], [4.53, 3.61, 26.88], [0.18, 9.77, 26.56], [3.26, 9.97, 27.2], [3.86, 9.55, 50.35], [2.15, 10.28, 49.47], [3.29, 7.73, 49.5], [0.53, 6.59, 48.34], [-0.11, 9.37, 48.37], [3.97, 7.5, 47.81], [1.47, 10.21, 47.76], [2.94, 6.11, 47.23], [2.38, 8.77, 47.21], [0.76, -0.07, 46.06], [4.66, 7.99, 46.11], [4.01, 9.83, 44.85], [1.36, 7.16, 44.87], [4.64, 6.37, 43.62], [0.73, 9.04, 43.61], [2.95, 10.14, 42.44], [2.42, 7.46, 42.44], [1.47, 9.21, 41.89], [3.88, 6.53, 41.89], [0.51, -0.11, 41.34], [-0.0, 7.92, 41.33], [3.19, 6.13, 40.17], [2.18, 8.81, 40.17], [3.79, 9.62, 38.95], [1.57, 6.93, 38.97], [2.22, -0.3, 37.71], [3.17, 7.73, 37.71], [0.51, 6.63, 36.54], [-0.04, 9.32, 36.54], [3.94, 7.57, 36.0], [1.43, 10.25, 35.98], [2.93, 6.18, 35.44], [2.43, 8.85, 35.44], [0.76, -0.08, 34.27], [4.62, 7.97, 34.27], [3.99, 9.85, 33.05], [1.36, 7.14, 33.11], [4.69, 6.36, 31.84], [0.7, 9.07, 31.77], [2.96, 10.16, 30.61], [2.54, 7.57, 30.7], [1.46, 9.24, 30.09], [3.88, 6.53, 30.11], [0.56, -0.08, 29.52], [0.15, 7.85, 29.48], [3.18, 6.25, 28.43], [2.2, 8.82, 28.31], [1.43, 6.91, 27.5], [3.88, 4.19, 50.35], [2.17, 4.92, 49.47], [3.31, 2.37, 49.5], [0.55, 1.24, 48.34], [-0.09, 4.02, 48.37], [3.99, 2.14, 47.81], [1.49, 4.85, 47.76], [2.96, 0.75, 47.23], [2.4, 3.41, 47.21], [0.74, 5.28, 46.06], [4.68, 2.64, 46.11], [4.03, 4.47, 44.85], [1.38, 1.81, 44.87], [4.66, 1.02, 43.62], [0.75, 3.69, 43.61], [2.97, 4.78, 42.44], [2.43, 2.1, 42.44], [1.5, 3.85, 41.88], [3.9, 1.17, 41.89], [0.5, 5.25, 41.34], [0.01, 2.56, 41.33], [3.2, 0.77, 40.17], [2.2, 3.45, 40.17], [3.82, 4.25, 38.95], [1.59, 1.57, 38.95], [2.2, 5.04, 37.71], [3.2, 2.37, 37.71], [0.53, 1.28, 36.53], [-0.02, 3.96, 36.53], [3.96, 2.21, 35.98], [1.46, 4.88, 35.99], [2.95, 0.81, 35.42], [2.45, 3.49, 35.43], [0.76, 5.29, 34.27], [4.65, 2.61, 34.27], [4.03, 4.5, 33.03], [1.36, 1.83, 33.03], [4.67, 0.99, 31.8], [0.72, 3.69, 31.78], [3.0, 4.82, 30.65], [2.46, 2.15, 30.64], [1.51, 3.9, 30.06], [3.87, 1.17, 30.08], [0.53, 5.3, 29.51], [0.06, 2.55, 29.52], [3.31, 0.79, 28.35], [2.11, 3.48, 28.37], [1.1, 1.93, 27.39]], "largest_force_eV_per_A": 0.018}, "notes_on_the_results": {"warnings": ["NiWO₄'s bare levels, and so the dipole, are those of its partly filled plane, and may be far from a real surface's. So may the line-up, where the crystals hardly bond.", "SnWO₄'s bare levels, and so the dipole, are those of its partly filled plane, and may be far from a real surface's. So may the line-up, where the crystals hardly bond.", "The joined cell has rearranged, moving an atom of O in NiWO₄ by 1.4 Å, and another search could end elsewhere.", "The crystals have begun to react or mix, and the values include that. These atoms have lost at least half of their shortest bonds to their own crystal, and are bonded to the other: 1 O of NiWO₄ (from Ni to Sn).", "In the joined cell, through much of the slab of SnWO₄, some distances between neighbours have changed by about 0.4 Å beyond any strain, so it may no longer have the structure that is named.", "The film is thin, and has vacuum above it, so one under an electrode could keep more polarisation. Where the cell is wide enough, it may have lost its field by splitting into columns that are polarised in opposite directions, in a pattern that depends on the cell and can differ between the joined cell and the film alone. The comparison with measurements had nearly rigid films, and doesn't test a freed one.", "The comparison with measurements had no search of the whole zone, and took every spin–orbit shift from r²SCAN, so it doesn't test how the edges of NiWO₄ and SnWO₄ are found here."]}, "run_times": ["structure search with the learned potential PET-MAD and D3 (192 atoms): 541 s on 16 vCPUs (AMD EPYC).", "r²SCAN+rVV10 potentials and edges of a bulk crystal in our DFT code, 2 runs (24 atoms): 9 to 18 s each on 16 vCPUs (AMD EPYC).", "HSE06 band edges of a bulk crystal in our DFT code, 2 runs (24 atoms): 11 to 15 s each on 60 vCPUs (AMD EPYC).", "r²SCAN+rVV10 relaxation of a slab in our DFT code, 4 runs (96 to 192 atoms): 136 to 4,079 s each on 16 vCPUs (AMD EPYC, Intel Xeon).", "r²SCAN+rVV10 single point of a slab in our DFT code, 3 runs (96 to 192 atoms): 38 to 674 s each on 16 vCPUs (AMD EPYC, Intel Xeon).", "r²SCAN+rVV10 single point of a slab, with spin, in our DFT code, 2 runs (192 atoms): 268 to 787 s each on 32 vCPUs (AMD EPYC, Intel Xeon).", "r²SCAN+rVV10 single point of a slab, with spin, in our DFT code (96 atoms): 110 s on 16 vCPUs (Intel Xeon).", "r²SCAN+rVV10 single point of a slab in our DFT code, 2 runs (96 atoms): 73 to 203 s each on 8 vCPUs (AMD EPYC, Intel Xeon).", "potentials and band edges of a bulk crystal in our DFT code, in r²SCAN+rVV10, 2 runs (24 atoms): 22 to 35 s each on 16 vCPUs (Intel Xeon).", "r²SCAN+rVV10 relaxation of a slab in our DFT code, by its own optimiser, 2 runs (96 to 192 atoms): 98 to 1,241 s each on 32 vCPUs (Intel Xeon).", "HSE06 band edges of NiWO₄, at listed points and over the zone, in our DFT code (24 atoms): 33 s on 16 vCPUs (AMD EPYC).", "HSE06 band edges of SnWO₄, at listed points and over the zone, in our DFT code (24 atoms): 21 s on 16 vCPUs (AMD EPYC)."]}